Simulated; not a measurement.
{"material": "perovskite SrTiO₃ with 2 Sn for Ti in 8 formula units, with its cations in a quasi-random order, stress-free", "wanted": "its energy against competing phases", "series": ["perovskite SrTiO₃ with 2 M for Ti in 8 formula units, with its cations in a quasi-random order, stress-free: M changes", "perovskite SrTiO₃ with n times 1 Sn for Ti, with its cations in a quasi-random order, stress-free: the share changes", "perovskite ATiO₃ with 2 Sn for Ti in 8 formula units, with its cations in a quasi-random order, stress-free: A changes", "perovskite SrMO₃ with 2 Sn for M in 8 formula units, with its cations in a quasi-random order, stress-free: M changes"], "method": "Plane-wave PAW DFT in VASP 6.6.1 (a patched build, r10), at 0 K and without spin, in a neutral periodic cell, Sr₈Ti₆Sn₂O₂₄. It has a cutoff of 600 eV, mostly the GW potentials, a correction for Pulay stress, and 8 k-points, moved a quarter of a step off Γ. Its cations' order is the one in that cell whose pair correlations are nearest to a random alloy's. The learned potential PET-MAD searched for distortions from 34 shaken starts, and PBEsol relaxed its lowest 2 minima and went on from the lowest. As the cell repeats, its added Sn atoms form endless rows of sites under 4 Å apart. Each functional relaxed the atoms and the lattice itself, and went on downhill wherever a vibration at Γ was unstable, alone or with a strain, whose stiffness was taken from the learned potential. So only distortions with this cell's period were tried. Each other phase has its own search and relaxations, in a cell and on a k-mesh of its own. HSE06's energies are for the r²SCAN+rVV10 structures, as PBEsol's on a fine k-mesh plus the hybrid's change from it on a coarse one.", "definitions": "A formula unit is that of the undoped host, SrTiO₃, with its share of any added or missing atoms. Energies have no zero-point or thermal part, and no surfaces. A cell's framework is the bonds of the cations on Ti's sites, up to 1.3 times each one's mean length. The cell counts as its phase while it keeps most of the ideal framework's bonds, gains few others, and keeps roughly its shape, so it may be tilted, distorted, or rebuilt around a dopant. Coordinations are Hoppe's effective ones. Other compounds of these elements, which weren't tried, may lie lower.", "known_errors": ["These energies have no check against measurements for such oxides.", "In four cases, finer k-meshes moved these energies by up to 1.5 meV per formula unit (6% of that difference), and HSE06's by up to 4 meV (1% of that one).", "A doped cell is one arrangement, and not an average over them. So the arrangement, and the cell's shape, can decide the sign of a change, and of a trend with the share.", "The learned potential slightly favours polar forms. Of the first 135 cells that were searched again from another seed, two ended lower, by 1 and 4 meV per formula unit. "], "a_formula_unit_could_split_into": {"perovskite SrTiO₃": 0.75, "perovskite SrSnO₃": 0.25}, "its energy over the compounds into which it could split, in meV per formula unit": {"r²SCAN+rVV10": 28.7, "PBEsol": 30.3, "LDA": 31.3, "HSE06": 33.2, "methods_agree_on_the_sign": "yes"}, "each_phase_in_r²SCAN+rVV10": {"perovskite": {"space_group": "Cmc2_1", "a_b_c_A": [3.935, 3.935, 3.932], "volume_per_formula_unit_A3": 60.87, "mean_bond_A_and_coordination": {"Sr": [2.723, 10.6], "Sn": [2.033, 6.0], "Ti": [1.953, 5.8]}, "framework's_bonds": {"ideal": 48, "lost": 0, "new": 0}, "largest_shift_from_an_ideal_site_A": 0.43, "HSE06_gap_eV": 3.68}, "perovskite SrTiO₃": {"space_group": "Cc", "a_b_c_A": [3.899, 3.899, 3.894], "volume_per_formula_unit_A3": 59.2, "mean_bond_A_and_coordination": {"Sr": [2.743, 11.7], "Ti": [1.949, 5.9]}, "framework's_bonds": {"ideal": 24, "lost": 0, "new": 0}, "largest_shift_from_an_ideal_site_A": 0.13, "HSE06_gap_eV": 3.49}, "perovskite SrSnO₃": {"space_group": "Pnma", "a_b_c_A": [4.039, 4.039, 4.034], "volume_per_formula_unit_A3": 65.81, "mean_bond_A_and_coordination": {"Sr": [2.672, 8.4], "Sn": [2.057, 6.0]}, "framework's_bonds": {"ideal": 24, "lost": 0, "new": 0}, "largest_shift_from_an_ideal_site_A": 0.4, "HSE06_gap_eV": 3.63}}, "run_times": ["a search with the learned potential PET-MAD, 4 runs (20 to 40 atoms): 63 to 597 s each on 16 vCPUs (AMD EPYC, Intel Xeon).", "PBEsol relaxation in VASP, 5 runs (40 atoms): 555 to 639 s each on 32 vCPUs (AMD EPYC, Intel Xeon).", "PBEsol forces on displaced atoms in VASP, 7 runs (40 atoms): 1,387 to 2,447 s each on 32 vCPUs (AMD EPYC, Intel Xeon).", "r²SCAN+rVV10 relaxation in VASP, 2 runs (40 atoms): 1,439 to 1,779 s each on 32 vCPUs (AMD EPYC).", "PBEsol permittivity and Born charges by perturbation theory in VASP, 2 runs (40 atoms): 2,976 to 3,650 s each on 32 vCPUs (AMD EPYC, Intel Xeon).", "r²SCAN+rVV10 forces on displaced atoms in VASP, 4 runs (40 atoms): 936 to 1,297 s each on 32 vCPUs (AMD EPYC).", "r²SCAN+rVV10 relaxation under constant forces in VASP, 3 runs (40 atoms): 1,372 to 1,882 s each on 32 vCPUs (AMD EPYC, Intel Xeon).", "r²SCAN+rVV10 levels on a fine mesh in VASP (40 atoms): 976 s on 32 vCPUs (AMD EPYC).", "PBEsol relaxation under constant forces in VASP, 2 runs (40 atoms): 938 to 939 s each on 32 vCPUs (AMD EPYC, Intel Xeon).", "PBEsol levels on a fine mesh in VASP, 2 runs (40 atoms): 655 to 676 s each on 32 vCPUs (AMD EPYC, Intel Xeon).", "LDA relaxation in VASP (40 atoms): 646 s on 32 vCPUs (AMD EPYC).", "LDA forces on displaced atoms in VASP, 2 runs (40 atoms): 434 to 1,540 s each on 32 vCPUs (AMD EPYC).", "LDA permittivity and Born charges by perturbation theory in VASP (40 atoms): 2,496 s on 32 vCPUs (AMD EPYC).", "LDA relaxation under constant forces in VASP (40 atoms): 491 s on 32 vCPUs (AMD EPYC).", "LDA levels on a fine mesh in VASP (40 atoms): 765 s on 32 vCPUs (AMD EPYC).", "HSE06 single point in VASP, 3 runs (20 to 40 atoms): 371 to 1,436 s each on 32 vCPUs (AMD EPYC, Intel Xeon).", "dielectric-dependent hybrid single point in VASP (40 atoms): 1,243 s on 32 vCPUs (AMD EPYC).", "PBEsol relaxation in VASP, 4 runs (20 atoms): 125 to 316 s each on 16 vCPUs (AMD EPYC, Intel Xeon).", "PBEsol forces on displaced atoms in VASP, 4 runs (20 atoms): 845 to 1,289 s each on 16 vCPUs (AMD EPYC).", "r²SCAN+rVV10 relaxation in VASP, 3 runs (20 atoms): 293 to 1,237 s each on 16 vCPUs (AMD EPYC).", "PBEsol permittivity and Born charges by perturbation theory in VASP, 2 runs (20 atoms): 1,308 to 2,349 s each on 16 vCPUs (AMD EPYC).", "r²SCAN+rVV10 forces on displaced atoms in VASP, 6 runs (20 atoms): 593 to 982 s each on 16 vCPUs (AMD EPYC).", "LDA relaxation in VASP, 2 runs (20 atoms): 261 to 856 s each on 16 vCPUs (AMD EPYC).", "LDA forces on displaced atoms in VASP, 4 runs (20 atoms): 135 to 669 s each on 16 vCPUs (AMD EPYC).", "PBEsol levels on a fine mesh in VASP, 2 runs (20 atoms): 176 to 277 s each on 16 vCPUs (AMD EPYC)."]}